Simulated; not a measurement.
{"reaction": "WO2Cl2 + SiH3 → WO2Cl + SiH3Cl", "what": "Abstraction in the gas: SiH3 takes Cl from W.", "about": "One reaction of two uncharged molecules in the gas. The first is a precursor for atomic layer or chemical vapour deposition, a fragment of one or the product of its earlier exchanges, and the other a co-reactant, etchant, by-product or radical that it may meet. Such reactions run where doses overlap, and are only analogues of those on a surface. The reaction was listed by rule, so the same pair may react faster in another way, and its molecules may never have been made. Each is taken as a monomer, though some, such as BH3 and many of Al's, dimerise. Formulas show which atoms are joined, and no multiple bonds.", "method": {"program": "PySCF 2.15.1, in Gaussian basis sets with density fitting. Elements beyond Kr have scalar-relativistic core potentials, and lighter ones no relativity.", "search": "The learned potential OrbMol-v2 searched each molecule's shapes, conformers and spins. It sought the path from random guesses with the bonds half made, and by drawing the free molecules together, and followed each saddle down on both sides. Isomers of one complex are taken to interconvert freely.", "structures": "The lowest few forms of each molecule and the lowest path's saddles were relaxed in ωB97X-D3(BJ), in def2-TZVP with def2-SVP on C and H. So were that path's intermediates, and the reactants' complex and the deepest one where the potential binds them by over 34 kJ/mol, in one whole spin. That functional also gave the harmonic vibrations (by finite differences), the dipoles, the Mayer bond orders and the Hirshfeld charges, whose free atoms are spherical, spin-restricted Hartree–Fock ones.", "energies": "Single points on those structures in def2-TZVPD, with no counterpoise correction. ωB97M-V is the main method, and each molecule has the spin that is lowest in it. Open shells are unrestricted, and so is a singlet saddle, pair's complex or molecule with a partly filled d shell, where ωB97X-D3(BJ) finds that lower. Those states were tested for stability only in that functional, from which the others start. The d⁰ molecules of Cr, Ru and Os were tested too, unless a doubt says otherwise, but are taken as open shells only where all four functionals prefer that by 8 kJ/mol or more, since exact exchange favours it. Other singlet molecules are restricted and untested. r²SCAN has no exact exchange, and usually puts barriers too low. Spin–orbit coupling is left out, but for the levels of free O, OH and halogen atoms, which are from separate first-order PBE0 runs in our DFT code.", "CCSD(T)": "On restricted Hartree–Fock orbitals with a frozen core, in def2-TZVPP, plus MP2's change on going to def2-QZVPP. It isn't extrapolated to a complete basis. Transition metals' outer s and p shells, and the d shells of Ga to Br and In to I, are correlated in these valence bases with no counterpoise correction, which overbinds their saddles and complexes (by up to 26 kJ/mol, or 39%, in a few tests in MP2).", "thermal_terms": "Ideal gases at 1 bar, of rigid rotors with unscaled harmonic vibrations, each in one conformer. The entropy of modes under about 100 cm⁻¹ is damped by Grimme's formula. All the methods share these terms.", "rates": "Transition-state theory from the free reactants over each saddle, with Eckart's tunnelling. That is in series with their meeting, as hard spheres 5 Å across, and with the products' parting, by detailed balance with such a meeting (or for a single product, with its falling apart at kT/h). They're forward rates, in the limit of high pressure, with any complex in a steady state. An error of 10 kJ/mol changes one eightfold at 300 °C. The shared entropies' error can be tenfold too, and isn't in the spread."}, "known_errors": ["Against measurements on small molecules, ωB97M-V missed three of our five marks. Its reaction enthalpies are off by 7 kJ/mol on average (8%) in 27 cases with no transition metal, which passed, and by 20 (24%) in 14 with one, which missed. Its 16 rates of abstraction are off threefold on average, which passed. Its 12 other rates are off twentyfold, and their changes between like cases by 106%, which missed. The worst are its only two of transition metals: Ti(NMe2)4 with NH3 is ten million times too slow, for no known reason, and Fe(CO)4 with H2, which changes spin, 20,000 times too fast. Its 20 activation energies are off by 7 kJ/mol (42%), which missed. In that order CCSD(T), which lacks that Ti case, is off by 6%, 16%, elevenfold, eightfold and 21%. Four more cases have no calculated rate. Nearly all the rates are of silanes and germanes, and none is of Mo, W, Ru, Rh or Ir, nor of an exchange between centres, a silylation, an addition to an oxo or a transfer of O.", "In 47 random cases with a rate, most of them small, a separate search from other random starts gave one over ten times higher in 1 (2%), by 300,000 times, and over ten times lower in 2.", "DFT refines only the potential's lowest saddle for a stage, unless that fails. "], "molecules": {"WO2Cl2": {"spin": "singlet", "reacting_bonds": ["W–Cl 2.25 Å, order 1.09"], "charges_e": ["W +0.78"], "dipole_D": 1.84, "symmetry_number": 2}, "SiH3": {"spin": "doublet", "dipole_D": 0.01, "symmetry_number": 3}, "WO2Cl": {"spin": "doublet", "charges_e": ["W +0.77"], "dipole_D": 2.35, "symmetry_number": 1}, "SiH3Cl": {"spin": "singlet", "reacting_bonds": ["Si–Cl 2.05 Å, order 1.13"], "charges_e": ["Si +0.34"], "dipole_D": 1.34, "symmetry_number": 3}}, "reaction_enthalpy_at_298_K_kJ_mol": {"ωB97M-V": -24.6, "PW6B95-D3(BJ)": -9.1, "PBE0-D3(BJ)": -2.3, "r²SCAN-D4": 10.3, "CCSD(T)": -9.2, "range": "34.9 kJ/mol, 314% of their mean size", "signs": "differ"}, "of_which_zero_point_kJ_mol": 7.4, "reaction_entropy_at_298_K_J_mol_K": 18.2, "ωB97M-V_reaction_free_energy_at_1_bar_kJ_mol": {"100 °C": -31.3, "200 °C": -32.7, "300 °C": -34.1, "400 °C": -35.3}, "paths": [{"whole_spin": "doublet", "tries": 264, "path": "The lowest found. A lower one may exist.", "stages": [{"saddle_between": "the reactants' complex and the products' complex, by descents in DFT", "imaginary_mode_cm-1": "156i", "enthalpy_over_the_free_reactants_at_298_K_kJ_mol": {"ωB97M-V": -20.5, "PW6B95-D3(BJ)": -21.3, "PBE0-D3(BJ)": -18.1, "r²SCAN-D4": -8.5, "CCSD(T)": -6.1, "range": "15.2 kJ/mol, 102% of their mean size", "signs": "agree"}, "of_which_zero_point_kJ_mol": 9.1, "entropy_at_298_K_J_mol_K": -147.0, "parting": ["W–Cl 2.47 Å, order 0.53"], "forming": ["Si–Cl 2.28 Å, order 0.71"], "other_bonds_between_the_two": ["W–Si 2.78 Å, order 0.42"], "charge_on_the_first_reactants_atoms_e": -0.19, "spin_on_them": 0.76, "structure_Å": "W 0.00 0.00 0.00; Cl -1.65 1.30 0.93; Cl -1.39 -0.03 -2.04; O 1.46 0.87 -0.08; O 0.17 -1.44 0.89; Si 0.36 -1.46 -2.34; H -0.34 -2.74 -2.14; H 0.55 -1.09 -3.76; H 1.71 -1.47 -1.70"}], "lowest_complexes_found": [{"what": "the products' complex", "enthalpy_over_the_free_reactants_at_298_K_kJ_mol": {"ωB97M-V": -65.5, "PW6B95-D3(BJ)": -50.3, "PBE0-D3(BJ)": -44.6, "r²SCAN-D4": -25.8, "range": "39.7 kJ/mol, 85% of their mean size", "signs": "agree"}, "entropy_at_298_K_J_mol_K": -136.3, "parting": ["W–Cl 2.52 Å, order 0.43"], "forming": ["Si–Cl 2.14 Å, order 0.86"], "charge_on_the_first_reactants_atoms_e": -0.22, "spin_on_them": 0.97}, {"what": "the reactants' complex", "enthalpy_over_the_free_reactants_at_298_K_kJ_mol": {"ωB97M-V": -26.1, "PW6B95-D3(BJ)": -33.2, "PBE0-D3(BJ)": -30.3, "r²SCAN-D4": -25.0, "range": "8.2 kJ/mol, 29% of their mean size", "signs": "agree"}, "entropy_at_298_K_J_mol_K": -141.2, "parting": ["W–Cl 2.31 Å, order 0.96"], "forming": ["Si–Cl 3.05 Å, order 0.11"], "other_bonds_between_the_two": ["W–Si 2.74 Å, order 0.46"], "charge_on_the_first_reactants_atoms_e": -0.17, "spin_on_them": 0.57}]}], "rates": {"°C": [100, 200, 300, 400], "log10_rate_constant_cm3_per_molecule_and_s": {"ωB97M-V": [-11.3, -11.7, -12.0, -12.2], "PW6B95-D3(BJ)": [-11.2, -11.6, -11.9, -12.1], "PBE0-D3(BJ)": [-11.6, -12.0, -12.2, -12.4], "r²SCAN-D4": [-12.9, -13.1, -13.1, -13.1], "CCSD(T)": [-13.3, -13.3, -13.3, -13.3], "range": [2.1, 1.7, 1.4, 1.2]}, "ωB97M-V_log10_chance_per_collision": [-1.9, -2.4, -2.7, -2.9], "ωB97M-V_limited_at_300_°C_by": "a saddle", "ωB97M-V_tunnelling_factor_at_the_highest_saddle": [1.0, 1.0, 1.0, 1.0]}, "doubts": ["An open 5d shell has strong spin–orbit coupling, which is left out, and can move these energies by tens of kJ/mol.", "Some of these results are doubtful; see the notes after them."], "notes_on_the_results": {"doubts": ["Its highest saddle lies below the free reactants in electronic energy, where transition-state theory overstates the rate. No barrier was sought on the way into the complex before it."]}, "run_times": ["search over shapes, conformers and spins, with the learned potential OrbMol-v2, 4 runs (4 to 5 atoms): 12 to 18 s each on 4 vCPUs (AMD EPYC, Intel Xeon).", "ωB97X-D3(BJ) relaxations and vibrations, and single points in four functionals, in PySCF (5 atoms): 180 s on 8 vCPUs (AMD EPYC).", "ωB97X-D3(BJ) relaxations and vibrations, and single points in four functionals, in PySCF, 2 runs (4 to 5 atoms): 22 to 37 s each on 4 vCPUs (AMD EPYC).", "ωB97X-D3(BJ) relaxations and vibrations, and single points in four functionals, in PySCF (4 atoms): 303 s on 16 vCPUs (AMD EPYC).", "search for a reaction's path, with the learned potential OrbMol-v2, 2 runs (9 atoms): 262 to 343 s each on 16 vCPUs (AMD EPYC).", "ωB97X-D3(BJ) saddle search and vibrations, and single points in four functionals, in PySCF (9 atoms): 2,301 s on 8 vCPUs (AMD EPYC).", "ωB97X-D3(BJ) relaxation of a complex, its vibrations, and single points in four functionals, in PySCF, 2 runs (9 atoms): 956 to 962 s each on 8 vCPUs (AMD EPYC).", "CCSD(T) in a triple-zeta basis, and MP2 in that and a quadruple-zeta one, in PySCF (9 atoms): 7,489 s on 16 vCPUs (AMD EPYC).", "CCSD(T) in a triple-zeta basis, and MP2 in that and a quadruple-zeta one, in PySCF, 2 runs (4 to 5 atoms): 248 to 308 s each on 8 vCPUs (AMD EPYC).", "CCSD(T) in a triple-zeta basis, and MP2 in that and a quadruple-zeta one, in PySCF, 2 runs (4 to 5 atoms): 16 to 24 s each on 4 vCPUs (AMD EPYC)."]}